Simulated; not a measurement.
{"film": "amorphous In–Ga–Zn oxide (In:Ga:Zn = 1:4:1)", "defect": "one added O", "series": "Added O atoms in amorphous In–Ga–Zn oxide (In:Ga:Zn = 1:4:1), from site to site", "method": "Plane-wave PAW DFT in our DFT code, at the one k-point (¼, ¼, ¼) and at the film's own fixed lattice. r²SCAN found the structures, with the middle of a smooth cutoff at 330 eV in the searches and then at 540 eV. HSE06, DD-PBE0 and HISS are single points at those structures, at 510 eV. DD-PBE0 has 1/ε∞ = 0.294 of exact exchange, by the film's calculated ε∞, and HISS is a double range-separated hybrid. An even number of electrons was relaxed without spin, and then tested for a lower magnetic state in r²SCAN, but in the hybrids only at a peroxide's saddles with a narrow gap. \"HSE06, relaxed\" is no single point, but has each structure converged again in HSE06. At each charge DFT relaxed starting structures about the site. Where a first round of those gave a form of the wanted sort, with an even number of electrons, a learned potential proposed more. The lowest form of that sort was taken, which needn't be the lowest in the cell. Where hops were searched, it then settled, step by step, into any lower minimum that it reaches with its charge kept, either over less than 0.2 eV or, if that minimum is no hop away, by a way no higher than its lowest hop. The film wasn't annealed about it. At −2 the added O is an oxide ion like the rest, and is taken to be the one that is left over when all O are matched to the perfect film's sites by the least movement. At 0 two O are bonded, as a peroxide. The first starts lay within about 3.5 Å of the chosen O, and were followed wherever they relaxed to. The charge −1, which has one hole within 4.2 Å of the added O, was searched from their forms. A single hole counts as trapped if two atoms have at least 0.45 of its spin in r²SCAN, by Hirshfeld's moments. r²SCAN tends to spread a hole, and to distort the film too little about it. It may find none where a hybrid would, and the hybrids' single points may bind one too weakly. That, or a missed form, would make the correlation energy U too low. So a hole was also relaxed in HSE06 directly, with the metals pushed back from one O near the defect, and the spin set there. It began from r²SCAN's lowest minimum, or from the form with no hole, and r²SCAN's starts may include its result. In \"HSE06, relaxed\", levels and comparisons between sites take the lower of the two forms, unless that hole went over 4.2 Å away. Where it's over 0.1 eV the lower, those comparisons leave out the other methods' values that involve this charge, as a film's means always do. They leave out those values in every method where HSE06's hole didn't stay at the defect, and r²SCAN's lies over 0.2 eV above one that spread or went elsewhere. A hop moves the defect by over 1.5 Å, or changes which anions are bonded to each other. It keeps its charge all the way, and in r²SCAN has a barrier back of at least 0.15 eV. Ways on which the charge leaves for a band weren't aimed at, and don't count. An oxide ion often moves by pushing on the next, so any O within 3 Å of it may make that move. But where the spare's own place moves no more than 1.5 Å, it's called a rearrangement, and isn't ranked among the ion's hops. A peroxide's paths were searched without spin, so a lower one on which its two holes part would be missed. A hop's barrier is r²SCAN's highest saddle over the start, with no zero-point energy or correction for images. Where it has several, those within 0.1 eV of that one were tested too, and some lower ones, as where its prefactor is large. So was every saddle at which a peroxide's bond is over 1.6 Å long, or shared with a third O, as the hybrids raise those. Its rate adds the waiting time over any of them that lengthens the wait by a quarter or more in some method. An untested one may still be the slowest. A rate is along that one way, and counts no time in any minimum but the start. A hop's end may fall further. A single hop may be undone, so these aren't the activation energies of diffusion. Climbing-image nudged elastic bands (NEBs) ran towards the likeliest neighbouring minima. A saddle was sought at each hump, and any that converged was relaxed down both sides, until saddles, or NEBs with no hump, joined the two ends, or a few rounds had run. The lowest hops found are given, with each sort of end in turn. Rates are from harmonic transition-state theory with quantum modes and no thermal expansion, times Skodje and Truhlar's tunnelling factor for a parabolic barrier. A prefactor is one saddle's rate divided by exp(−barrier/kT), so it includes the zero-point energy, which the barrier leaves out. Every method's rate has r²SCAN's prefactor, in which any other mode within 15 cm⁻¹ of zero counts as 15. The modes are the whole cell's, at the lower cutoff. Structures and charges are r²SCAN's. A way that was still unjoined after a few rounds of NEBs was dropped, unless those put it under every joined hop, in which case more were run. In, Ga and Zn count as bonded to O, F or N within 2.65, 2.35 and 2.5 Å, and to Cl within 0.35 more. Two anions are bonded within 2.1 Å, or 2.3 with Cl. A metal's count of O leaves out an added O₂. Its bond to O is broken or made if it passes that length by 0.15 Å on both sides.", "film's_making": "The film is modelled by 8 cubic, periodic and stoichiometric cells of 174 atoms, with no surface and no hydrogen of their own. A learned potential cooled each from a melt, at 10 K/ps from 1,900 to 700 K, at no pressure. r²SCAN relaxed the cells to zero pressure, though a cube keeps a shear stress of about 1 GPa, and aged them: it put a vacancy (neutral, and +2) or a proton at each O, or a hydride beside each metal atom, relaxed, undid that and relaxed again, and kept any form that was over 0.04 eV lower with no O–O or metal–metal bond. A wider search can still find lower ones. A sputtered or ALD film isn't made so, and its structure may differ.", "known_errors": "At 14 sites of seven such defects in two compositions, r²SCAN's search was repeated with about twice the starts and paths. Two, of F and Cl in an O's place, found lower starts and hadn't ended. Of the others' 14 lowest barriers, eight stayed within 0.05 eV, and six fell, by 3 to 23%, so a lower hop is often missed. Converged again in cells four times as large, in r²SCAN at the lower cutoff, 13 barriers moved by 0.06 eV (root mean square; 4% of their mean), and one of them by about 20%. Another, which moves 26 atoms, didn't converge there. At the same structures, 94 r²SCAN barriers, none of them O₂'s, differed in VASP by 0.05 eV (root mean square; 4% of their mean), and the oxide ion's by 9%. Against the RPA at the same structures, 131 barriers of F, Cl, N₂ and the oxide ion differed by 8% in r²SCAN, 4% in HSE06, 5% in DD-PBE0 and 14% in HISS (root mean squares, over their mean of 1.3 eV). But 31 of a peroxide were on average 5% under the RPA's in r²SCAN, and 28% over it in HSE06, 33% in DD-PBE0 and 55% in HISS. These defects' prefactors weren't tested, and nor was the harmonic approximation.", "lab_check": "We know of no measured barrier or rate that is surely this defect's, so these values are unchecked.", "cell": {"atoms": "In12 Ga48 Zn12 O102", "side_Å": 12.82, "film's_density_g/cm³": 5.53}, "site": "cell 2, site 164, an O that was chosen at random, apart from its cell's others", "charges": [{"charge": "−2", "start": {"it_is": "an oxide ion", "its_anions": [{"atom": "O", "its_metals_(and_how_many_O_each_has)": "Ga at 1.82 Å (4 O), Ga at 1.87 Å (4 O), In at 2.15 Å (7 O)", "Bader_charge_e": -1.33}]}, "other_charges'_lowest_forms,_with_electrons_at_the_conduction_edge": {"0": {"away_Å": 5.4, "over_this_start,_with_that_move_but_no_barrier_eV": {"r²SCAN": 2.17, "HSE06": 2.47, "DD-PBE0": 3.45, "HISS": 3.39, "HSE06, relaxed": 2.51}}, "−1": {"away_Å": 5.6, "over_this_start,_with_that_move_but_no_barrier_eV": {"r²SCAN": 1.4, "HSE06": 1.74, "DD-PBE0": 2.26, "HISS": 2.38, "HSE06, relaxed": 1.77}}}, "search": "22 relaxations at neighbouring places, 19 NEBs and 17 saddles, some of which may be the same", "hops": [{"hop": "the spare oxide ion moves on", "the_spare's_place_moves,_whichever_O_takes_it,_by_Å": 3.73, "saddles_on_the_way": 2, "film's_change": {"furthest_move": "O by 1.98 Å", "move_over_0.5_Å": "9 O, 3 Ga and 1 Zn", "bonds_broken": "3 In–O, 4 Ga–O and 1 Zn–O", "bonds_made": "2 In–O, 7 Ga–O and 2 Zn–O"}, "saddle": {"its_unstable_mode_moves_most": "O", "moving_O's_metals": "Ga at 1.84 Å (4 O), Ga at 1.91 Å (5 O)", "atoms_within_3.5_Å_of_the_moving_O_xyz": "O 0.00 0.00 0.00; Ga 0.90 -1.14 -1.13; Ga 1.43 0.33 1.23; O 2.49 -0.58 -0.15; O -2.40 -0.14 -1.29; In -2.13 -1.86 0.04; O 0.74 2.27 1.73; O -1.89 1.70 1.52; O 1.54 -1.53 2.09; Zn 1.59 2.12 -1.44; Ga -0.74 2.90 0.66; Zn -1.48 1.57 -2.25; O 1.02 -2.91 -0.57; Ga -3.00 0.96 0.17; O 0.17 3.27 -0.90; O 1.14 -1.42 -2.93", "imaginary_wavenumber_cm⁻¹": 76}, "end": {"it_is": "an oxide ion", "its_anions": [{"atom": "O", "its_metals_(and_how_many_O_each_has)": "Ga at 1.86 Å (4 O), Ga at 2.01 Å (6 O), In at 2.13 Å (6 O)", "Bader_charge_e": -1.28}]}, "end_over_the_start_eV": {"r²SCAN": 0.56, "HSE06": 0.66, "DD-PBE0": 0.71, "HISS": 0.86, "HSE06, relaxed": 0.66}, "barrier_eV": {"r²SCAN": 0.88, "HSE06": 0.98, "DD-PBE0": 1.04, "HISS": 1.19, "HSE06, relaxed": 0.99}, "barrier's_range_across_methods": {"eV": 0.32, "percent_of_their_mean": 31}, "zero-point_change_eV": -0.06, "rates": {"100 °C": {"prefactor_THz": 44.0, "log10_of_the_rate_per_second": {"r²SCAN": 1.8, "HSE06": 0.5, "DD-PBE0": -0.4, "HISS": -2.5, "HSE06, relaxed": 0.3}, "range_in_decades": 4.3}, "250 °C": {"prefactor_THz": 35.0, "log10_of_the_rate_per_second": {"r²SCAN": 5.1, "HSE06": 4.1, "DD-PBE0": 3.5, "HISS": 2.0, "HSE06, relaxed": 4.0}, "range_in_decades": 3.1}, "400 °C": {"prefactor_THz": 31.0, "log10_of_the_rate_per_second": {"r²SCAN": 6.9, "HSE06": 6.2, "DD-PBE0": 5.7, "HISS": 4.6, "HSE06, relaxed": 6.1}, "range_in_decades": 2.4}}, "notes": ["Much of the cell rearranges on the way, so its barrier and prefactor may depend strongly on the cell's size."]}, {"hop": "the spare oxide ion moves on", "the_spare's_place_moves,_whichever_O_takes_it,_by_Å": 5.03, "saddles_on_the_way": 3, "film's_change": {"furthest_move": "O by 2.33 Å", "move_over_0.5_Å": "10 O, 1 Zn and 3 Ga", "bonds_broken": "3 In–O, 7 Ga–O and 2 Zn–O", "bonds_made": "1 In–O, 10 Ga–O and 2 Zn–O"}, "saddle": {"its_unstable_mode_moves_most": "O", "moving_O's_metals": "Ga at 1.88 Å (4 O), Ga at 1.89 Å (4 O), Ga at 2.01 Å (5 O)", "atoms_within_3.5_Å_of_the_moving_O_xyz": "O 0.00 0.00 0.00; Ga 0.93 0.13 -1.63; Ga -0.59 1.48 1.01; Ga -1.78 -0.48 -0.81; O -2.00 0.34 1.36; O -0.66 -0.53 -2.38; O 1.89 1.67 -1.24; O 2.43 -1.70 0.55; In 0.69 -2.60 1.41; O -1.69 2.58 -0.05; O 0.63 2.49 1.93; O 0.11 -1.35 2.92; Zn -0.34 -2.47 -2.05; O -2.09 -2.34 -0.98; O 2.12 -1.14 -2.27", "imaginary_wavenumber_cm⁻¹": 50}, "end": {"it_is": "an oxide ion", "its_anions": [{"atom": "O", "its_metals_(and_how_many_O_each_has)": "Ga at 1.86 Å (4 O), Ga at 1.91 Å (5 O), Zn at 1.96 Å (4 O)", "Bader_charge_e": -1.29}]}, "end_over_the_start_eV": {"r²SCAN": 0.19, "HSE06": 0.14, "DD-PBE0": 0.15, "HISS": 0.24, "HSE06, relaxed": 0.13}, "barrier_eV": {"r²SCAN": 1.03, "HSE06": 0.98, "DD-PBE0": 1.03, "HISS": 1.18}, "barrier's_range_across_methods": {"eV": 0.2, "percent_of_their_mean": 19}, "zero-point_change_eV": -0.02, "other_saddles_that_slow_it": [{"over_r²SCAN's_highest_eV": {"r²SCAN": -0.04, "HSE06": -0.02, "DD-PBE0": -0.02, "HISS": -0.04}, "imaginary_wavenumber_cm⁻¹": 66, "zero-point_change_eV": -0.02, "prefactor_THz": {"100 °C": 4.1, "250 °C": 3.7, "400 °C": 3.6}}], "rates": {"100 °C": {"prefactor_THz": 3.7, "log10_of_the_rate_per_second": {"r²SCAN": -1.4, "HSE06": -0.9, "DD-PBE0": -1.5, "HISS": -3.5}, "range_in_decades": 2.6}, "250 °C": {"prefactor_THz": 3.4, "log10_of_the_rate_per_second": {"r²SCAN": 2.5, "HSE06": 2.9, "DD-PBE0": 2.4, "HISS": 1.0}, "range_in_decades": 1.8}, "400 °C": {"prefactor_THz": 3.3, "log10_of_the_rate_per_second": {"r²SCAN": 4.6, "HSE06": 4.9, "DD-PBE0": 4.6, "HISS": 3.5}, "range_in_decades": 1.4}}, "notes": ["At the saddle, relaxing in HSE06 led to another structure, with a move of 1.4 Å, so that has no value.", "Its rates count the other saddle given too, while the barrier and the prefactor beside them are those of r²SCAN's highest alone. A height over it is from single points at both saddles, as the search left them, with spin tested only at a narrow gap.", "Much of the cell rearranges on the way, so its barrier and prefactor may depend strongly on the cell's size."]}], "barriers_of_the_other_hops_that_were_found,_in_r²SCAN_at_the_lower_cutoff_eV": [1.34, 1.36], "notes": ["r²SCAN's search also met a minimum 0.18 eV under the start, with the defect 4.4 Å away and 7 of the atoms moved by over 0.5 Å."]}, {"charge": "0", "start": {"it_is": "a peroxide ion", "bonds": ["O–O at 1.468 Å"], "its_anions": [{"atom": "O", "its_metals_(and_how_many_O_each_has)": "Ga at 1.91 Å (4 O), Zn at 1.94 Å (4 O)", "Bader_charge_e": -0.72}, {"atom": "O", "its_metals_(and_how_many_O_each_has)": "Ga at 1.86 Å (4 O), In at 2.26 Å (5 O)", "Bader_charge_e": -0.68}]}, "other_charges'_lowest_forms,_with_electrons_at_the_conduction_edge": {"−1": {"away_Å": 1.6, "over_this_start,_with_that_move_but_no_barrier_eV": {"r²SCAN": -0.77, "HSE06": -0.73, "DD-PBE0": -1.18, "HISS": -1.0, "HSE06, relaxed": -0.75}}, "−2": {"away_Å": 5.4, "over_this_start,_with_that_move_but_no_barrier_eV": {"r²SCAN": -2.17, "HSE06": -2.47, "DD-PBE0": -3.45, "HISS": -3.39, "HSE06, relaxed": -2.51}}}, "search": "36 relaxations at neighbouring places, 13 NEBs and 20 saddles, some of which may be the same", "hops": [{"hop": "the O–O bond passes to another pair of O", "saddles_on_the_way": 1, "film's_change": {"furthest_move": "O by 1.40 Å", "move_over_0.5_Å": "1 O", "bonds_made": "1 Ga–O"}, "saddle": {"its_unstable_mode_moves_most": "O", "bonds": ["O–O at 1.865 Å"], "its_anions": [{"atom": "O", "its_metals_(and_how_many_O_each_has)": "Ga at 1.91 Å (4 O), Zn at 1.95 Å (4 O), Ga at 2.12 Å (5 O)", "Bader_charge_e": -1.0}, {"atom": "O", "its_metals_(and_how_many_O_each_has)": "Ga at 1.89 Å (5 O), In at 2.14 Å (5 O)", "Bader_charge_e": -0.66}], "moving_O's_metals": "Ga at 1.89 Å (5 O), In at 2.14 Å (5 O)", "atoms_within_3.5_Å_of_the_moving_O_xyz": "O 0.00 0.00 0.00; O 1.74 -0.06 0.68; Ga 0.19 1.15 1.48; O -1.99 0.42 -0.60; In -0.36 1.18 -1.75; O -0.86 2.56 0.61; O -0.48 0.16 2.85; O 0.49 -2.73 1.22; Ga 2.05 -1.82 1.33; O 0.47 -0.03 -3.16; Ga -2.67 2.03 0.38; Zn 3.37 0.46 -0.27", "imaginary_wavenumber_cm⁻¹": 286}, "end": {"it_is": "a peroxide ion", "bonds": ["O–O at 1.524 Å"], "its_anions": [{"atom": "O", "its_metals_(and_how_many_O_each_has)": "Ga at 2.07 Å (5 O), In at 2.31 Å (6 O), In at 2.37 Å (6 O)", "Bader_charge_e": -0.75}, {"atom": "O", "its_metals_(and_how_many_O_each_has)": "Ga at 2.05 Å (5 O), In at 2.12 Å (6 O)", "Bader_charge_e": -0.67}]}, "end_over_the_start_eV": {"r²SCAN": -0.3, "HSE06": -0.25, "DD-PBE0": -0.23, "HISS": -0.18, "HSE06, relaxed": -0.25}, "barrier_eV": {"r²SCAN": 0.57, "HSE06": 1.0, "DD-PBE0": 1.12, "HISS": 1.38, "HSE06, relaxed": 1.0}, "barrier's_range_across_methods": {"eV": 0.81, "percent_of_their_mean": 80}, "zero-point_change_eV": -0.04, "rates": {"100 °C": {"prefactor_THz": 11.0, "log10_of_the_rate_per_second": {"r²SCAN": 5.4, "HSE06": -0.5, "DD-PBE0": -2.1, "HISS": -5.6, "HSE06, relaxed": -0.5}, "range_in_decades": 11.0}, "250 °C": {"prefactor_THz": 8.5, "log10_of_the_rate_per_second": {"r²SCAN": 7.5, "HSE06": 3.3, "DD-PBE0": 2.1, "HISS": -0.4, "HSE06, relaxed": 3.3}, "range_in_decades": 7.8}, "400 °C": {"prefactor_THz": 7.7, "log10_of_the_rate_per_second": {"r²SCAN": 8.6, "HSE06": 5.4, "DD-PBE0": 4.5, "HISS": 2.6, "HSE06, relaxed": 5.4}, "range_in_decades": 6.1}}}], "barriers_of_the_other_hops_that_were_found,_in_r²SCAN_at_the_lower_cutoff_eV": [0.82, 1.06, 1.63, 2.31], "notes": ["r²SCAN's search also met a minimum 0.30 eV under the start, with the defect 2.8 Å away and 1 of the atoms moved by over 0.5 Å.", "In r²SCAN, HSE06, DD-PBE0, HISS and relaxed HSE06, another charge's lowest form lies under the top of every hop that was found, so it may sooner change its charge in a film that has free electrons. Doing so in place may take more."]}], "note_on_the_runs": "A run of rough relaxations has up to four, with the time of all and the steps of the longest.", "run_times": ["rough r²SCAN relaxations of a search, in our DFT code, 15 runs (175 atoms): 315 to 911 s each on 4 vCPUs (AMD EPYC, AMD EPYC 9755, Intel Xeon).", "rough r²SCAN bands, with their saddles and descents, in our DFT code, 32 runs (175 atoms): 250 to 5,682 s each on 4 vCPUs (AMD EPYC, AMD EPYC 9755, Intel Xeon).", "r²SCAN saddle search and single point, in our DFT code, 3 runs (175 atoms): 199 to 351 s each on 8 vCPUs (AMD EPYC).", "single points in HSE06, DD-PBE0, HISS, with the search for lower states, in our DFT code, 4 runs (175 atoms): 38 to 40 s each on one H100.", "HSE06 saddle search and single point, in our DFT code, 2 runs (175 atoms): 1,678 to 5,187 s each on 16 vCPUs (Intel Xeon).", "r²SCAN relaxation and single point, in our DFT code, 3 runs (175 atoms): 194 to 254 s each on 8 vCPUs (AMD EPYC, AMD EPYC 9755).", "HSE06 relaxation and single point, in our DFT code, 2 runs (175 atoms): 21 to 22 s each on one H100.", "the whole cell's rough r²SCAN force constants, by finite differences, in our DFT code, 5 runs (175 atoms): 176 to 210 s each on one H100.", "single points in HSE06, DD-PBE0, HISS, with the search for lower states, in our DFT code, 2 runs (175 atoms): 650 to 1,390 s each on 16 vCPUs (AMD EPYC, Intel Xeon).", "HSE06 saddle search and single point, in our DFT code (175 atoms): 31 s on one H100.", "HSE06 relaxation and single point, in our DFT code (175 atoms): 418 s on 16 vCPUs (AMD EPYC).", "the whole cell's rough r²SCAN force constants, by finite differences, in our DFT code (175 atoms): 17,068 s on 4 vCPUs (AMD EPYC 9755).", "single points in r²SCAN, HSE06, DD-PBE0, HISS, with the search for lower states, in our DFT code, 2 runs (175 atoms): 42 to 46 s each on one H100."]}